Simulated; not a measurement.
{"subject": "Diffusion of H along the (11-24)[1-100] symmetric tilt boundary of Ru (hcp)", "series": ["Solutes and the host's own atoms diffusing along the (11-24)[1-100] symmetric tilt boundary of Ru (hcp), in which the moving element changes", "Diffusion of H along grain boundaries of Ru (hcp), in which the boundary changes", "Diffusion of H along the (11-24)[1-100] symmetric tilt boundary of metals, in which the host changes"], "method": "Plane-wave PAW r²SCAN, at a cutoff of 510 eV, with no spin–orbit coupling, zero-point energy, tunnelling or entropy. The periodic cell has 120 sites and one defect, 8.3 Å from its images. Its size is fixed, as are the atoms at its second boundary, 12.9 Å away. The perfect crystal's cell has 96 sites, and meshes that are about as dense. A learned potential proposed the defect's forms and the hops between them, some of several atoms at once, within about 4.5 Å of the boundary. An optimiser of ours then relaxed on r²SCAN's forces the forms that might be lowest, and the forms and saddles of the lowest routes, aiming at 0.03 eV/Å, on 6 k-points and with a Gaussian smearing of 0.25 eV. Those runs had no spin. Hops in which atoms pass from site to site in a ring round the cell were left out. Each relaxed hop was traced from end to end, in steps that move no atom by more than about 0.7 Å, so a short one may have no points but its ends and its top. No frequencies were calculated. Each energy is a single point on 34 k-points, with a search for lower electronic states, extrapolated from a smearing of 0.15 eV. There the program solves a few k-points and interpolates to the rest, and the search's trials take a coarser mesh. The other methods are such single points on r²SCAN's deciding structures, on 34 k-points, scaled to their own volume of Ru: PBEsol (480 eV, lengths × 0.9954) and RPBE (480 eV, lengths × 1.0116). Lengths, charges and moments are r²SCAN's. A route is a chain of hops that carries H on without end, at least partly along the named direction, and its migration barrier is its highest point over that defect's lowest form. Each activation energy counts from the lowest state in its own cell, so where the boundary binds the mover it can have a higher one than the crystal and still carry more. An activation energy adds the cost of forming that defect from the lowest state of H in the same cell, with the host's atoms taken from or given to the perfect crystal. H was made to travel only as an interstitial.", "known_errors": "In random cases without a gap, a second search, twice as hard and on another potential, changed the easiest direction's value by 0.03 eV on average (2% of the mean value), and by over 0.1 eV in 4 of 32, and the other direction's by 0.02 eV on average (1% of the mean value), and by over 0.1 eV in 3 of 32. In tests, mostly of metals' grain boundaries, a new search in a cell of about twice the area changed the easiest direction's value by 0.15 eV on average (8% of the mean value), and by over 0.1 eV in 7 of 12, and the other direction's by 0.13 eV on average (6% of the mean value), and by over 0.1 eV in 3 of 11. One ordered boundary or interface at 0 K isn't a real one, which is more disordered and has many routes.", "lab_check": "This sort missed its lab check, of activation energies in metals. Differences between guests in one metal were off by 0.41 eV, or 148% of their measured size. Differences between metals' self-diffusion were off by 0.50 eV, or 54% of their measured size. Most guests' measurements are of the triple product, which includes segregation, and were compared with the route's top over the guest in the perfect crystal. The median of three of our higher-energy boundaries stood for a polycrystal. Each was taken in its easiest direction, though a real polycrystal needs the harder ones too.", "clean_boundary": {"method": "r²SCAN", "crystal": "hcp", "disorientation_deg": 76.47, "energy_J_m2": 1.985, "excess_volume_A": 0.33, "work_of_separation_J_m2": 5.03, "roomiest_hole_radius_A": 2.19, "roomiest_hole_radius_in_the_bulk_A": 1.89, "repeat_in_coincidence_cells": 1, "found_by": "A search of 1,062 trials on interatomic potentials, ranked by the learned PET-MAD, varied the grains' slide, the boundary's number of atoms and its repeat, at the crystal's composition. r²SCAN relaxed the lowest candidates, and this is the lowest of those that ended soundly, or the simplest that ties with it."}, "in_the_perfect_crystal": [{"defect": "H on a site", "searched": {"PET-MAD": {"starts": 5, "forms": 1}, "r²SCAN": {"forms": 1}}, "forms": [{"form": "A", "H": {"neighbours_A": {"Ru": [1.92, 1.93, 1.98, 1.98, 2.4]}, "next_atom_beyond_those_A": 3.05, "Voronoi_volume_A3": 11.5, "from_the_nearest_Ru_site_A": 1.4, "Bader_charge_e": -0.18}, "over_the_lowest_form_eV": {"r²SCAN": 0.0}}], "lowest_form_over_the_lowest_state_of_H_here_eV": {"r²SCAN": 2.39, "PBEsol": 2.6, "RPBE": 2.27}}, {"defect": "H as an interstitial", "searched": {"PET-MAD": {"starts": 23, "forms": 2, "paths": 16}, "r²SCAN": {"forms": 1, "paths": 1}}, "forms": [{"form": "A", "H": {"neighbours_A": {"Ru": [1.93, 1.93, 1.93, 1.93, 1.93, 1.93]}, "next_atom_beyond_those_A": 3.31, "Voronoi_volume_A3": 7.2, "Bader_charge_e": -0.23}, "over_the_lowest_form_eV": {"r²SCAN": 0.0}}], "lowest_form_over_the_lowest_state_of_H_here_eV": {"r²SCAN": 0.0, "PBEsol": 0.0, "RPBE": 0.0}, "main_hops": [{"hop": 1, "between_forms": ["A", "A"], "atoms_that_move_A": [["H", 2.13]], "H_at_the_top": {"neighbours_A": {"Ru": [1.67, 1.67, 1.67]}, "next_atom_beyond_those_A": 2.65, "Voronoi_volume_A3": 8.2, "Bader_charge_e": -0.23}, "top_over_its_two_ends_eV": {"r²SCAN": [0.52, 0.52]}, "top_over_the_lowest_form_eV": {"r²SCAN": 0.52}}], "lowest_route_in_any_direction": {"hops_in_a_repeat": 2, "repeat_A": 4.26, "highest_hop": 1, "migration_barrier_eV": {"r²SCAN": 0.52, "PBEsol": 0.58, "RPBE": 0.49}}}], "at_the_boundary": [{"defect": "H on a site", "searched": {"PET-MAD": {"starts": 22, "forms": 7}, "r²SCAN": {"forms": 1}}, "forms": [{"form": "A", "H": {"height_A": 0.95, "neighbours_A": {"Ru": [1.8, 1.98, 2.01, 2.16]}, "next_atom_beyond_those_A": 2.98, "Voronoi_volume_A3": 12.2, "from_the_nearest_Ru_site_A": 1.12, "Bader_charge_e": -0.23}, "over_the_lowest_form_eV": {"r²SCAN": 0.0}}], "lowest_form_over_the_lowest_state_of_H_here_eV": {"r²SCAN": 1.38, "PBEsol": 1.45, "RPBE": 1.27}}, {"defect": "H as an interstitial", "searched": {"PET-MAD": {"starts": 65, "forms": 19, "paths": 363}, "r²SCAN": {"forms": 3, "paths": 4, "further_tops_looked_at": 13}}, "forms": [{"form": "A", "H": {"height_A": 0.0, "neighbours_A": {"Ru": [1.89, 1.89, 1.93, 1.96]}, "next_atom_beyond_those_A": 2.48, "Voronoi_volume_A3": 9.5, "Bader_charge_e": -0.2}, "over_the_lowest_form_eV": {"r²SCAN": 0.0}}, {"form": "B", "H": {"height_A": 0.83, "neighbours_A": {"Ru": [1.94, 1.95, 1.96, 1.98, 2.05]}, "next_atom_beyond_those_A": 2.75, "Voronoi_volume_A3": 9.3, "Bader_charge_e": -0.19}, "over_the_lowest_form_eV": {"r²SCAN": 0.19}}, {"form": "C", "H": {"height_A": 1.62, "neighbours_A": {"Ru": [1.87, 1.9, 1.92, 1.93, 1.93, 2.17]}, "next_atom_beyond_those_A": 3.15, "Voronoi_volume_A3": 7.5, "Bader_charge_e": -0.23}, "over_the_lowest_form_eV": {"r²SCAN": 0.36}}], "lowest_form_over_the_lowest_state_of_H_here_eV": {"r²SCAN": 0.0, "PBEsol": 0.0, "RPBE": 0.0}, "main_hops": [{"hop": 1, "between_forms": ["A", "B"], "atoms_that_move_A": [["H", 2.23]], "H_at_the_top": {"height_A": 0.48, "neighbours_A": {"Ru": [1.79, 1.84]}, "next_atom_beyond_those_A": 2.36, "Voronoi_volume_A3": 9.8, "Bader_charge_e": -0.14}, "top_over_its_two_ends_eV": {"r²SCAN": [0.28, 0.09]}, "top_over_the_lowest_form_eV": {"r²SCAN": 0.28}}, {"hop": 2, "between_forms": ["A", "C"], "atoms_that_move_A": [["H", 2.46]], "H_at_the_top": {"height_A": 1.02, "neighbours_A": {"Ru": [1.69, 1.74, 1.75]}, "next_atom_beyond_those_A": 2.46, "Voronoi_volume_A3": 9.3, "Bader_charge_e": -0.24}, "top_over_its_two_ends_eV": {"r²SCAN": [0.59, 0.23]}, "top_over_the_lowest_form_eV": {"r²SCAN": 0.59}}, {"hop": 3, "between_forms": ["A", "C"], "atoms_that_move_A": [["H", 2.34]], "H_at_the_top": {"height_A": 0.92, "neighbours_A": {"Ru": [1.67, 1.71, 1.74]}, "next_atom_beyond_those_A": 2.57, "Voronoi_volume_A3": 9.0, "Bader_charge_e": -0.23}, "top_over_its_two_ends_eV": {"r²SCAN": [0.68, 0.32]}, "top_over_the_lowest_form_eV": {"r²SCAN": 0.68}}, {"hop": 4, "between_forms": ["A", "B"], "atoms_that_move_A": [["H", 2.99]], "H_at_the_top": {"height_A": 0.0, "neighbours_A": {"Ru": [1.63, 1.74, 1.74]}, "next_atom_beyond_those_A": 2.59, "Voronoi_volume_A3": 9.8, "Bader_charge_e": -0.23}, "top_over_its_two_ends_eV": {"r²SCAN": [0.74, 0.55]}, "top_over_the_lowest_form_eV": {"r²SCAN": 0.74}}], "lowest_route_along_[1-100]": {"hops_in_a_repeat": 2, "repeat_A": {"[1-100]": 4.68, "[22-4-3]": 0.0}, "highest_hop": 4, "migration_barrier_eV": {"r²SCAN": 0.74, "PBEsol": 0.84, "RPBE": 0.7}}, "lowest_route_along_[22-4-3]": {"hops_in_a_repeat": 4, "repeat_A": {"[1-100]": 0.0, "[22-4-3]": 6.89}, "highest_hop": 3, "migration_barrier_eV": {"r²SCAN": 0.68, "PBEsol": 0.73, "RPBE": 0.62}}}], "result": {"in the perfect crystal": {"carried_in_r²SCAN_by": "H as an interstitial", "activation_energy_eV": {"r²SCAN": 0.52, "PBEsol": 0.58, "RPBE": 0.49}}, "along [1-100]": {"carried_in_r²SCAN_by": "H as an interstitial", "activation_energy_eV": {"r²SCAN": 0.74, "PBEsol": 0.84, "RPBE": 0.7}}, "along [22-4-3]": {"carried_in_r²SCAN_by": "H as an interstitial", "activation_energy_eV": {"r²SCAN": 0.68, "PBEsol": 0.73, "RPBE": 0.62}}, "segregation_energy_eV_negative_if_bound": {"r²SCAN": -0.4, "PBEsol": -0.4, "RPBE": -0.35}, "easiest_top_over_the_lowest_state_in_the_perfect_crystal_eV": {"r²SCAN": 0.28, "PBEsol": 0.33, "RPBE": 0.27}, "easiest_direction_less_the_perfect_crystal_eV": {"r²SCAN": 0.16, "PBEsol": 0.15, "RPBE": 0.13}, "agreement": "The methods agree on the sign. In r²SCAN, PBEsol and RPBE the activation energy is higher along the boundary. They span 0.03 eV, or 19% of the largest.", "with_the_segregation_energy_counted": {"about": "That difference plus the segregation energy is the change in the activation energy of the flux of H, while it's dilute and in equilibrium with the perfect crystal. A strongly bound one soon fills its sites, and then gains less.", "easiest_direction_less_the_perfect_crystal_eV": {"r²SCAN": -0.24, "PBEsol": -0.26, "RPBE": -0.23}, "agreement": "The methods agree on the sign. In r²SCAN, PBEsol and RPBE that flux has a lower activation energy along the boundary. They span 0.03 eV, or 12% of the largest."}, "log10_rates": {"about": "The common logarithm of (kT/h) exp(−E/kT), per second, with that activation energy as E. The prefactor is assumed, and entropies and correlation are left out, so it may be off by a few powers of ten.", "at_100_C": {"easiest direction": {"r²SCAN": 3.7, "PBEsol": 3.0, "RPBE": 4.5, "spread": 1.5}, "perfect crystal": {"r²SCAN": 5.9, "PBEsol": 5.1, "RPBE": 6.3, "spread": 1.2}}, "at_400_C": {"easiest direction": {"r²SCAN": 8.1, "PBEsol": 7.7, "RPBE": 8.5, "spread": 0.8}, "perfect crystal": {"r²SCAN": 9.3, "PBEsol": 8.8, "RPBE": 9.5, "spread": 0.7}}}}, "structures": {"of": "H as an interstitial, at the boundary, relaxed in r²SCAN", "cell_A": [[4.6836, -6.8859, 0.0], [4.6836, 6.8859, 0.0], [0.0, 0.0, 25.7668]], "boundary_at_z_A": 12.88, "symbols": "Ru Ru Ru Ru Ru Ru Ru Ru Ru Ru Ru Ru Ru Ru Ru Ru Ru Ru Ru Ru Ru Ru Ru Ru Ru Ru Ru Ru Ru Ru Ru Ru Ru Ru Ru Ru Ru Ru Ru Ru Ru Ru Ru Ru Ru Ru Ru Ru Ru Ru Ru Ru Ru Ru Ru Ru Ru Ru Ru Ru Ru Ru Ru Ru Ru Ru Ru Ru Ru Ru Ru Ru Ru Ru Ru Ru Ru Ru Ru Ru Ru Ru Ru Ru Ru Ru Ru Ru Ru Ru Ru Ru Ru Ru Ru Ru Ru Ru Ru Ru Ru Ru Ru Ru Ru Ru Ru Ru Ru Ru Ru Ru Ru Ru Ru Ru Ru Ru Ru Ru H", "lowest_form_A": [[2.74, 0.72, 0.0], [4.29, 4.16, 0.0], [0.39, 1.71, 1.16], [1.95, 5.15, 1.16], [4.28, 6.17, 1.78], [2.75, 2.72, 1.78], [2.75, 2.72, 23.99], [4.28, 6.17, 23.99], [1.95, 5.15, 24.6], [0.39, 1.71, 24.6], [7.42, 0.72, 0.0], [8.97, 4.16, 0.0], [5.08, 1.71, 1.16], [6.63, 5.15, 1.16], [8.96, 6.17, 1.78], [7.43, 2.72, 1.78], [7.43, 2.72, 23.99], [8.96, 6.17, 23.99], [6.63, 5.15, 24.6], [5.08, 1.71, 24.6], [1.98, 0.39, 2.61], [0.36, 3.83, 2.61], [4.26, 1.45, 3.56], [2.77, 4.89, 3.56], [0.39, 5.96, 4.33], [1.95, 2.51, 4.33], [2.72, 0.12, 5.18], [4.3, 3.57, 5.18], [1.95, 4.64, 6.0], [0.39, 1.2, 6.0], [2.74, 2.24, 6.87], [4.29, 5.69, 6.87], [0.38, 3.31, 7.69], [1.96, 6.76, 7.69], [2.73, 4.37, 8.53], [4.29, 0.93, 8.54], [0.42, 5.44, 9.31], [1.92, 1.99, 9.32], [2.71, 6.49, 10.26], [4.32, 3.05, 10.26], [1.94, 4.15, 11.04], [0.41, 0.71, 11.1], [2.74, 1.72, 11.72], [4.3, 5.18, 11.72], [1.96, 6.17, 12.88], [0.39, 2.72, 12.88], [4.3, 5.18, 14.05], [2.74, 1.72, 14.05], [0.41, 0.71, 14.67], [1.94, 4.15, 14.73], [2.71, 6.49, 15.51], [4.32, 3.05, 15.5], [0.42, 5.44, 16.46], [1.92, 1.99, 16.45], [4.29, 0.93, 17.23], [2.73, 4.37, 17.24], [1.96, 6.76, 18.08], [0.38, 3.32, 18.08], [2.74, 2.24, 18.9], [4.29, 5.69, 18.9], [1.95, 4.64, 19.76], [0.4, 1.2, 19.76], [4.3, 3.57, 20.58], [2.72, 0.12, 20.58], [1.95, 2.51, 21.43], [0.39, 5.96, 21.44], [4.26, 1.45, 22.21], [2.77, 4.89, 22.21], [1.98, 0.39, 23.15], [0.36, 3.83, 23.15], [6.66, 0.39, 2.61], [5.04, 3.83, 2.61], [8.94, 1.45, 3.56], [7.45, 4.89, 3.56], [5.07, 5.95, 4.33], [6.64, 2.51, 4.33], [7.41, 0.12, 5.18], [8.98, 3.57, 5.19], [6.63, 4.64, 6.0], [5.08, 1.2, 6.0], [7.42, 2.24, 6.87], [8.97, 5.69, 6.87], [5.07, 3.32, 7.69], [6.64, 6.76, 7.69], [7.41, 4.37, 8.54], [8.98, 0.93, 8.55], [5.11, 5.43, 9.32], [6.6, 1.99, 9.32], [7.38, 6.49, 10.26], [9.0, 3.05, 10.26], [6.62, 4.15, 11.1], [5.09, 0.72, 11.09], [7.42, 1.73, 11.72], [8.96, 5.18, 11.72], [6.63, 6.16, 12.88], [5.09, 2.72, 12.88], [8.96, 5.18, 14.05], [7.42, 1.73, 14.05], [5.09, 0.72, 14.68], [6.62, 4.15, 14.67], [7.38, 6.49, 15.5], [9.0, 3.05, 15.51], [5.11, 5.44, 16.45], [6.6, 1.99, 16.45], [8.98, 0.93, 17.22], [7.42, 4.37, 17.23], [6.64, 6.76, 18.08], [5.07, 3.32, 18.08], [7.42, 2.24, 18.9], [8.97, 5.69, 18.9], [6.63, 4.64, 19.76], [5.08, 1.2, 19.76], [8.99, 3.57, 20.58], [7.41, 0.12, 20.58], [6.64, 2.51, 21.44], [5.07, 5.95, 21.44], [8.94, 1.44, 22.21], [7.46, 4.89, 22.21], [6.66, 0.39, 23.15], [5.04, 3.83, 23.15], [1.58, 4.24, 12.88]], "top_of_the_easiest_route_A": [[2.74, 0.72, 0.0], [4.29, 4.16, 0.0], [0.39, 1.71, 1.16], [1.95, 5.15, 1.16], [4.28, 6.17, 1.78], [2.75, 2.72, 1.78], [2.75, 2.72, 23.99], [4.28, 6.17, 23.99], [1.95, 5.15, 24.6], [0.39, 1.71, 24.6], [7.42, 0.72, 0.0], [8.97, 4.16, 0.0], [5.08, 1.71, 1.16], [6.63, 5.15, 1.16], [8.96, 6.17, 1.78], [7.43, 2.72, 1.78], [7.43, 2.72, 23.99], [8.96, 6.17, 23.99], [6.63, 5.15, 24.6], [5.08, 1.71, 24.6], [1.98, 0.39, 2.61], [0.36, 3.83, 2.61], [4.26, 1.45, 3.56], [2.77, 4.89, 3.56], [0.39, 5.96, 4.33], [1.96, 2.52, 4.33], [2.73, 0.13, 5.18], [4.31, 3.58, 5.18], [1.96, 4.65, 6.0], [0.4, 1.2, 6.0], [2.75, 2.26, 6.87], [4.3, 5.7, 6.87], [0.39, 3.33, 7.69], [1.97, 6.77, 7.68], [2.74, 4.38, 8.54], [4.3, 0.94, 8.54], [0.44, 5.46, 9.31], [1.93, 2.01, 9.32], [2.73, 6.51, 10.22], [4.34, 3.07, 10.26], [1.95, 4.17, 11.08], [0.42, 0.73, 11.09], [2.74, 1.75, 11.72], [4.3, 5.19, 11.71], [2.07, 6.28, 12.77], [0.39, 2.71, 12.88], [4.3, 5.16, 14.05], [2.74, 1.69, 14.04], [0.4, 0.7, 14.67], [1.97, 4.08, 14.73], [2.7, 6.48, 15.52], [4.31, 3.03, 15.51], [0.41, 5.42, 16.44], [1.9, 1.98, 16.44], [4.28, 0.92, 17.23], [2.72, 4.36, 17.24], [1.95, 6.74, 18.08], [0.37, 3.3, 18.08], [2.73, 2.23, 18.9], [4.28, 5.67, 18.9], [1.94, 4.63, 19.77], [0.39, 1.19, 19.76], [4.3, 3.56, 20.59], [2.72, 0.12, 20.59], [1.95, 2.5, 21.44], [0.38, 5.95, 21.44], [4.25, 1.44, 22.21], [2.77, 4.88, 22.21], [1.98, 0.39, 23.15], [0.36, 3.83, 23.15], [6.67, 0.39, 2.61], [5.04, 3.83, 2.61], [8.94, 1.45, 3.56], [7.46, 4.89, 3.56], [5.08, 5.96, 4.33], [6.64, 2.52, 4.33], [7.42, 0.13, 5.18], [8.99, 3.58, 5.18], [6.64, 4.65, 6.0], [5.08, 1.21, 6.0], [7.43, 2.26, 6.87], [8.98, 5.7, 6.87], [5.08, 3.33, 7.68], [6.65, 6.77, 7.69], [7.43, 4.38, 8.54], [8.99, 0.94, 8.54], [5.12, 5.45, 9.32], [6.61, 2.01, 9.31], [7.4, 6.51, 10.26], [9.03, 3.07, 10.26], [6.63, 4.18, 11.09], [5.1, 0.74, 11.08], [7.43, 1.77, 11.71], [9.0, 5.2, 11.73], [6.61, 6.16, 12.9], [5.09, 2.72, 12.89], [8.85, 5.12, 14.06], [7.41, 1.73, 14.06], [5.08, 0.7, 14.68], [6.59, 4.14, 14.69], [7.35, 6.49, 15.53], [8.99, 3.02, 15.53], [5.1, 5.42, 16.46], [6.59, 1.98, 16.46], [8.97, 0.91, 17.23], [7.4, 4.36, 17.24], [6.63, 6.74, 18.09], [5.06, 3.3, 18.08], [7.41, 2.23, 18.9], [8.97, 5.67, 18.9], [6.62, 4.63, 19.77], [5.07, 1.18, 19.76], [8.98, 3.56, 20.59], [7.4, 0.12, 20.58], [6.63, 2.5, 21.44], [5.07, 5.95, 21.44], [8.94, 1.44, 22.21], [7.45, 4.88, 22.21], [6.66, 0.39, 23.15], [5.04, 3.83, 23.15], [1.2, 5.29, 13.8]]}, "run_times": ["search for forms and paths on the learned potential PET-MAD, 11 runs (96 to 121 atoms): 2 to 225 s each on 8 vCPUs (AMD EPYC, Intel Xeon).", "search for forms and paths on the learned potential PET-MAD (121 atoms): 2,804 s on 16 vCPUs (AMD EPYC).", "r²SCAN relaxations of forms, paths and saddles in the DFT code, 17 runs (96 to 121 atoms): 325 to 5,307 s each on 8 vCPUs (AMD EPYC, Intel Xeon).", "r²SCAN single point, with a search for lower electronic states, in the DFT code (120 atoms): 2,027 s on 16 vCPUs (Intel Xeon Platinum 8488C).", "PBEsol stresses of the perfect crystal, for its lattice, in the DFT code (2 atoms): 13 s on 16 vCPUs (AMD EPYC).", "PBEsol single point, with a search for lower electronic states, in the DFT code, 4 runs (120 to 121 atoms): 419 to 987 s each on 16 vCPUs (AMD EPYC, Intel Xeon).", "RPBE stresses of the perfect crystal, for its lattice, in the DFT code (2 atoms): 13 s on 16 vCPUs (AMD EPYC).", "RPBE single point, with a search for lower electronic states, in the DFT code, 3 runs (120 to 121 atoms): 30 to 33 s each on one H100.", "r²SCAN single point, with a search for lower electronic states, in the DFT code, 8 runs (120 to 121 atoms): 45 to 54 s each on one H100.", "RPBE single point, with a search for lower electronic states, in the DFT code, 2 runs (121 atoms): 407 to 450 s each on 16 vCPUs (AMD EPYC).", "PBEsol single point, with a search for lower electronic states, in the DFT code (120 atoms): 24 s on one H100.", "r²SCAN single point, with a search for lower electronic states, in the DFT code, 4 runs (96 to 97 atoms): 584 to 987 s each on 8 vCPUs (AMD EPYC, Intel Xeon).", "PBEsol single point, with a search for lower electronic states, in the DFT code, 4 runs (96 to 97 atoms): 355 to 1,461 s each on 8 vCPUs (AMD EPYC, Intel Xeon).", "RPBE single point, with a search for lower electronic states, in the DFT code, 4 runs (96 to 97 atoms): 338 to 732 s each on 8 vCPUs (AMD EPYC, Intel Xeon)."]}